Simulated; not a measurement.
{"series": "The 180° wall on (100), with the tetragonal pattern reversed and the polar layers in register, moving so that the threefold oxygens pass through the cations' plane, into the next tetrahedron along c, with La in place of a cation, with a charge of −1, at (0, 0, 0) of the non-polar parent's cell, in a supercell of 192 sites", "what_changes": "the crystal", "about": "These values are gathered from the members' own records, and the series may have further members that aren't given here. A pair of members is compared in the methods that have both. The methods disagree on it if two put it in opposite orders, each by more than any stated margin, and it's otherwise too close to tell if one is within that margin. Signs are counted likewise. A percentage is null where the mean size is within the margin. Agreement between methods doesn't show that they're right.", "quantities": [{"quantity": "the defect's binding energy to the wall, in eV", "methods_and_checks": ["Plane-wave PAW DFT at 0 K in the DFT code. The structures are r²SCAN+rVV10's, and the other methods are single points on those, scaled to their own lattices. No measured binding energy was found. In cells of 1.5 to 2.25 times the area, those of 54 cases in wurtzites changed on average by 7% of their mean size (one more took another form), three in PbTiO₃ by 27% and nine in HfO₂ by 23%."], "members": [{"member": "HfO₂", "r²SCAN+rVV10": 0.435, "r²SCAN": 0.432, "PBEsol": 0.39, "LDA": 0.411, "HSE06": 0.427}, {"member": "Hf₀.₅Zr₀.₅O₂ (ordered, in planes that alternate along c)", "note": "At 1 of its places the flat wall was no minimum, and all or part of it moved with no barrier.", "r²SCAN+rVV10": 0.379, "r²SCAN": 0.375, "PBEsol": 0.342, "LDA": 0.365, "HSE06": 0.378}, {"member": "ZrO₂", "r²SCAN+rVV10": 0.368, "r²SCAN": 0.365, "PBEsol": 0.334, "LDA": 0.359, "HSE06": 0.369}], "agreement": {"margin": 0.02, "all methods": {"on_each_member's_sign": {"agree": 3, "disagree": 0}, "on_each_pair's_order": {"agree": 2, "disagree": 0, "too_close_to_tell": 1}}, "r²SCAN against r²SCAN+rVV10": {"on_each_member's_sign": {"agree": 3, "disagree": 0}, "on_each_pair's_order": {"agree": 2, "disagree": 0, "too_close_to_tell": 1}, "mean_difference": -0.00333, "mean_absolute_difference_as_percent_of_the_mean_size": 0.8, "mean_absolute_difference_in_changes_between_members_as_percent_of_their_mean_size": 1.5}, "PBEsol against r²SCAN+rVV10": {"on_each_member's_sign": {"agree": 3, "disagree": 0}, "on_each_pair's_order": {"agree": 2, "disagree": 0, "too_close_to_tell": 1}, "mean_difference": -0.0387, "mean_absolute_difference_as_percent_of_the_mean_size": 9.8, "mean_absolute_difference_in_changes_between_members_as_percent_of_their_mean_size": 16.4}, "LDA against r²SCAN+rVV10": {"on_each_member's_sign": {"agree": 3, "disagree": 0}, "on_each_pair's_order": {"agree": 2, "disagree": 0, "too_close_to_tell": 1}, "mean_difference": -0.0157, "mean_absolute_difference_as_percent_of_the_mean_size": 4.0, "mean_absolute_difference_in_changes_between_members_as_percent_of_their_mean_size": 22.4}, "HSE06 against r²SCAN+rVV10": {"on_each_member's_sign": {"agree": 3, "disagree": 0}, "on_each_pair's_order": {"agree": 2, "disagree": 0, "too_close_to_tell": 1}, "mean_difference": -0.00267, "mean_absolute_difference_as_percent_of_the_mean_size": 0.8, "mean_absolute_difference_in_changes_between_members_as_percent_of_their_mean_size": 13.4}}}, {"quantity": "the barrier of the step through the defect, as the mean of its two directions, less the clean wall's, in eV", "methods_and_checks": ["Plane-wave PAW DFT at 0 K in the DFT code. The structures are r²SCAN+rVV10's, and the other methods are single points on those, scaled to their own lattices. These barriers are for a periodic cell, and none has been checked against a measurement. In AlN eight defects' effects on one changed by 100% of their mean size, on average, in a cell of twice the area."], "members": [{"member": "HfO₂", "r²SCAN+rVV10": 0.079, "r²SCAN": 0.105, "PBEsol": 0.068, "LDA": 0.036, "HSE06": 0.115}, {"member": "ZrO₂", "r²SCAN+rVV10": 0.057, "r²SCAN": 0.078, "PBEsol": 0.045, "LDA": 0.019, "HSE06": 0.089}], "agreement": {"margin": 0.02, "all methods": {"on_each_member's_sign": {"agree": 1, "disagree": 0, "too_close_to_tell": 1}, "on_each_pair's_order": {"agree": 0, "disagree": 0, "too_close_to_tell": 1}}, "r²SCAN against r²SCAN+rVV10": {"on_each_member's_sign": {"agree": 2, "disagree": 0}, "on_each_pair's_order": {"agree": 1, "disagree": 0}, "mean_difference": 0.0235, "mean_absolute_difference_as_percent_of_the_mean_size": 34.6, "mean_absolute_difference_in_changes_between_members_as_percent_of_their_mean_size": 22.7}, "PBEsol against r²SCAN+rVV10": {"on_each_member's_sign": {"agree": 2, "disagree": 0}, "on_each_pair's_order": {"agree": 1, "disagree": 0}, "mean_difference": -0.0115, "mean_absolute_difference_as_percent_of_the_mean_size": 16.9, "mean_absolute_difference_in_changes_between_members_as_percent_of_their_mean_size": 4.5}, "LDA against r²SCAN+rVV10": {"on_each_member's_sign": {"agree": 1, "disagree": 0, "too_close_to_tell": 1}, "on_each_pair's_order": {"agree": 0, "disagree": 0, "too_close_to_tell": 1}, "mean_difference": -0.0405, "mean_absolute_difference_as_percent_of_the_mean_size": 59.6, "mean_absolute_difference_in_changes_between_members_as_percent_of_their_mean_size": 22.7}, "HSE06 against r²SCAN+rVV10": {"on_each_member's_sign": {"agree": 2, "disagree": 0}, "on_each_pair's_order": {"agree": 1, "disagree": 0}, "mean_difference": 0.034, "mean_absolute_difference_as_percent_of_the_mean_size": 50.0, "mean_absolute_difference_in_changes_between_members_as_percent_of_their_mean_size": 18.2}}}, {"quantity": "the highest climb to pass the defect, in the harder direction, less the clean wall's barrier, in eV", "methods_and_checks": ["Plane-wave PAW DFT at 0 K in the DFT code. The structures are r²SCAN+rVV10's, and the other methods are single points on those, scaled to their own lattices. These barriers are for a periodic cell, and none has been checked against a measurement. In AlN eight defects' effects on one changed by 100% of their mean size, on average, in a cell of twice the area."], "members": [{"member": "HfO₂", "r²SCAN+rVV10": 0.502, "r²SCAN": 0.497, "PBEsol": 0.447, "LDA": 0.469, "HSE06": 0.492}, {"member": "Hf₀.₅Zr₀.₅O₂ (ordered, in planes that alternate along c)", "note": "At 1 of its places the flat wall was no minimum, and all or part of it moved with no barrier.", "r²SCAN+rVV10": 0.449, "r²SCAN": 0.446, "PBEsol": 0.402, "LDA": 0.422, "HSE06": 0.449}, {"member": "ZrO₂", "r²SCAN+rVV10": 0.431, "r²SCAN": 0.429, "PBEsol": 0.392, "LDA": 0.416, "HSE06": 0.44}], "agreement": {"margin": 0.02, "all methods": {"on_each_member's_sign": {"agree": 3, "disagree": 0}, "on_each_pair's_order": {"agree": 2, "disagree": 0, "too_close_to_tell": 1}}, "r²SCAN against r²SCAN+rVV10": {"on_each_member's_sign": {"agree": 3, "disagree": 0}, "on_each_pair's_order": {"agree": 2, "disagree": 0, "too_close_to_tell": 1}, "mean_difference": -0.00333, "mean_absolute_difference_as_percent_of_the_mean_size": 0.7, "mean_absolute_difference_in_changes_between_members_as_percent_of_their_mean_size": 4.2}, "PBEsol against r²SCAN+rVV10": {"on_each_member's_sign": {"agree": 3, "disagree": 0}, "on_each_pair's_order": {"agree": 2, "disagree": 0, "too_close_to_tell": 1}, "mean_difference": -0.047, "mean_absolute_difference_as_percent_of_the_mean_size": 10.2, "mean_absolute_difference_in_changes_between_members_as_percent_of_their_mean_size": 22.5}, "LDA against r²SCAN+rVV10": {"on_each_member's_sign": {"agree": 3, "disagree": 0}, "on_each_pair's_order": {"agree": 2, "disagree": 0, "too_close_to_tell": 1}, "mean_difference": -0.025, "mean_absolute_difference_as_percent_of_the_mean_size": 5.4, "mean_absolute_difference_in_changes_between_members_as_percent_of_their_mean_size": 25.4}, "HSE06 against r²SCAN+rVV10": {"on_each_member's_sign": {"agree": 3, "disagree": 0}, "on_each_pair's_order": {"agree": 2, "disagree": 0, "too_close_to_tell": 1}, "mean_difference": -0.000333, "mean_absolute_difference_as_percent_of_the_mean_size": 1.4, "mean_absolute_difference_in_changes_between_members_as_percent_of_their_mean_size": 26.8}}}]}